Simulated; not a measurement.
{"title": "Ordered monolayers of R–SO₃H (R = dodecyl) on bare NiAl(110)", "method": "Plane-wave PAW DFT in VASP 6.6.1, at 0 K with no vibrations. rev-vdW-DF2 relaxed the structures, and r²SCAN+rVV10, optB88-vdW and BEEF-vdW are single points on those. The three vdW-DFs use VASP's recommended PAW datasets at 500 eV, and r²SCAN+rVV10 harder ones at 600 eV. The single points have real-space projectors, a dipole correction and on a metal a finer mesh of k-points than the relaxations. Smearing is Gaussian, of 0.15 eV on a metal and otherwise 0.03, and energies are extrapolated to none. At each density, rigid molecules with extended chains were packed from random starts, the learned potential PET-MAD-S with D3 relaxed and varied the best of those, and DFT relaxed the lowest few. The free molecule is the lowest of up to four conformers, with its chain extended. Where a layer seemed to lie too high it had a further start, which was built from a like layer with another tail or on a like face, or came from a longer search on the potential.", "known_errors": "This kind of calculation missed our marks against measured monolayers, each of which was compared at its measured density, or else at the one with the lowest energy per molecule. For 33 layers the change of work function was off by 0.5 to 0.6 eV (69 to 87%, by the functional), mostly too negative, which is about as poor as guessing one value. Only 8 of those were measured from a clean face, and there rev-vdW-DF2 was off by 0.4 eV (56%). The tilts of 22 were off by 23° (109%), mostly too large. The thicknesses of 13 were off by 18%, and the densities of 18 by 19%, both mostly too small. The energies are unchecked. A second, harder search of 55 random layers found a packing over 0.1 eV lower for 3 of them, by up to 0.3 eV (16%). It moved their changes of work function, which depend strongly on the packing, by about 0.14 eV (12%) on average, and by up to 1.6 eV. Finer k-points moved 16 layers' energies by at most 0.02 eV (0.3% on average). The layer is a perfect crystal with at most three molecules in its cell, on a flat face. So small a cell can space the heads unevenly, which overstates a layer's crowding. A real layer has disordered chains, domains and pinholes, and may rebuild the face, as thiolates do on Cu, Ag and Au by binding adatoms. The search started from the stated form of the head, with acidic protons free to move, so another form may be lower. No barrier to forming the layer, or to its falling apart, was calculated. The energies leave out the entropy that a gas loses on binding, and any solvent, so they don't by themselves say which density forms. ", "face": {"name": "bare NiAl(110)", "made": "The slab was cut from the bulk crystal, with 4 atomic layers. The lowest 2 are held at the bulk's places. It keeps the lattice constants of r²SCAN+rVV10, and was relaxed again in each layer's own cell."}, "molecule": {"formula": "C₁₂H₂₆O₃S", "smiles": "OS(=O)(=O)CCCCCCCCCCCC", "R": "dodecyl"}, "equation": "R–SO₃H → RSO₃* + ½ H₂", "notation": "* marks what is on the face, and a negative energy is downhill from the clean face and the gas. A tilt is from the face's normal, and the thickness runs from the clean face's highest atom to each molecule's highest, both other than H, and is averaged over the cell's molecules. The change of work function is that of the vacuum level over the face, against that under the slab.", "layers": [{"molecules_per_nm²": 4.33, "area_per_molecule_Å²": 23.1, "molecules_in_the_cell": 1, "k_points": "9×9", "energy_of_the_equation_per_molecule_eV": {"rev-vdW-DF2": -2.76, "r²SCAN+rVV10": -2.78, "optB88-vdW": -3.35, "BEEF-vdW": -2.41}, "energy_per_area_in_rev-vdW-DF2_eV_per_nm²": -12.0, "change_of_work_function_eV": {"rev-vdW-DF2": -1.4, "r²SCAN+rVV10": -1.5, "optB88-vdW": -1.39, "BEEF-vdW": -1.33}, "work_function_of_the_clean_slab_eV": {"rev-vdW-DF2": 4.95, "r²SCAN+rVV10": 4.9, "optB88-vdW": 4.92, "BEEF-vdW": 4.93}, "tilt_of_each_tail_degrees": [38], "thickness_Å": 15.1, "gauche_bonds_within_the_cell's_tails": 0, "each_molecule's_bonds_to_the_face_Å": ["O–Al 1.92, O–Al 1.92"], "packings_relaxed_with_the_potential": 78, "DFT's_other_packings_above_it_eV_per_molecule": [0.02, 0.06]}, {"molecules_per_nm²": 3.46, "area_per_molecule_Å²": 28.9, "molecules_in_the_cell": 2, "k_points": "4×8", "energy_of_the_equation_per_molecule_eV": {"rev-vdW-DF2": -2.76, "r²SCAN+rVV10": -2.76, "optB88-vdW": -3.32, "BEEF-vdW": -2.46}, "energy_per_area_in_rev-vdW-DF2_eV_per_nm²": -9.6, "change_of_work_function_eV": {"rev-vdW-DF2": -0.67, "r²SCAN+rVV10": -0.73, "optB88-vdW": -0.65, "BEEF-vdW": -0.59}, "work_function_of_the_clean_slab_eV": {"rev-vdW-DF2": 4.92, "r²SCAN+rVV10": 4.87, "optB88-vdW": 4.9, "BEEF-vdW": 4.91}, "tilt_of_each_tail_degrees": [50, 49], "thickness_Å": 13.0, "gauche_bonds_within_the_cell's_tails": 0, "each_molecule's_bonds_to_the_face_Å": ["O–Al 1.90, O–Al 1.94", "O–Al 1.90, O–Al 1.94"], "packings_relaxed_with_the_potential": 80, "DFT's_other_packings_above_it_eV_per_molecule": [0.16, 0.28]}], "between_the_densities": {"molecules_per_nm²_with_the_lowest_energy_per_molecule": {"rev-vdW-DF2": 4.33, "r²SCAN+rVV10": 4.33, "optB88-vdW": 4.33, "BEEF-vdW": 3.46}, "one_density_is_within_0.05_eV_of_the_lowest_in_every_method": true, "energy_of_each_added_molecule_eV": {"from 3.46 to 4.33 per nm²": {"rev-vdW-DF2": -2.8, "r²SCAN+rVV10": -2.9, "optB88-vdW": -3.5, "BEEF-vdW": -2.2}}, "note": "An added molecule's energy is a small difference between two layers, which magnifies their errors several times."}, "structure_of_one_layer": {"molecules_per_nm²": 4.33, "cell_Å": [[-2.857, 4.041, 0.0], [-2.857, -4.041, 0.0], [0.0, 0.0, 42.0]], "atoms_Å": ["Ni -2.86 2.02 1.00 held", "Al -4.29 0.00 1.00 held", "Ni 0.00 0.00 3.02 held", "Al -1.43 -2.02 3.02 held", "Ni -2.86 -2.02 5.05", "Al -1.43 -0.00 5.02", "Ni -2.86 -0.02 6.89", "Al -1.42 2.00 7.36", "Ni -2.86 -2.02 1.00 held", "Al -1.43 0.00 1.00 held", "Ni -2.86 0.00 3.02 held", "Al -1.43 2.02 3.02 held", "Ni -2.86 2.02 5.11", "Al -4.29 -0.00 5.01", "Ni 0.00 0.00 6.89", "Al -1.44 -2.03 7.37", "O -4.48 -2.02 9.27", "S -5.71 -1.82 10.12", "O -6.95 -2.01 9.28", "O -5.71 -0.56 10.83", "C -5.69 -3.16 11.29", "C -6.68 -2.92 12.42", "C -6.71 -4.09 13.40", "C -7.85 -3.97 14.41", "C -7.90 -5.10 15.43", "C -9.09 -5.00 16.37", "C -9.15 -6.13 17.40", "C -10.35 -6.02 18.34", "C -10.42 -7.13 19.38", "C -11.60 -7.00 20.33", "C -11.69 -8.11 21.38", "C -12.87 -7.95 22.33", "H -5.91 -4.07 10.70", "H -4.64 -3.22 11.63", "H -7.69 -2.78 11.99", "H -6.41 -1.99 12.95", "H -5.74 -4.16 13.93", "H -6.82 -5.04 12.84", "H -7.77 -3.00 14.94", "H -8.81 -3.93 13.85", "H -6.96 -5.11 16.02", "H -7.93 -6.07 14.90", "H -10.03 -4.99 15.78", "H -9.07 -4.02 16.90", "H -8.22 -6.13 18.00", "H -9.18 -7.10 16.88", "H -10.33 -5.04 18.85", "H -11.29 -6.02 17.74", "H -9.48 -7.14 19.97", "H -10.46 -8.12 18.87", "H -11.55 -6.02 20.85", "H -12.54 -6.98 19.75", "H -11.75 -9.09 20.86", "H -10.74 -8.14 21.96", "H -13.82 -7.91 21.77", "H -12.94 -8.77 23.05", "H -12.79 -7.01 22.90"]}, "run_times": ["rev-vdW-DF2 relaxation of a molecule in VASP, with the learned potential PET-MAD-S choosing the steps, 3 runs (42 atoms): 428 to 532 s each on 32 vCPUs (AMD EPYC, Intel Xeon).", "single points of a molecule in VASP, in rev-vdW-DF2, optB88-vdW, BEEF-vdW (42 atoms): 502 s on 32 vCPUs (AMD EPYC).", "single points of a molecule in VASP, in r²SCAN+rVV10 (42 atoms): 347 s on 32 vCPUs (AMD EPYC).", "rev-vdW-DF2 relaxation of a molecule in VASP, with the learned potential PET-MAD-S choosing the steps (2 atoms): 160 s on 8 vCPUs (AMD EPYC).", "single points of a molecule in VASP, in rev-vdW-DF2, optB88-vdW, BEEF-vdW (2 atoms): 206 s on 8 vCPUs (AMD EPYC).", "single points of a molecule in VASP, in r²SCAN+rVV10 (2 atoms): 183 s on 8 vCPUs (AMD EPYC).", "search over packings with the learned potential PET-MAD-S and D3 (57 atoms): 246 s on 16 vCPUs (Intel Xeon).", "rev-vdW-DF2 relaxation in VASP, with the learned potential PET-MAD-S choosing the steps, 7 runs (57 to 122 atoms): 1,617 to 17,235 s each on 32 vCPUs (AMD EPYC, Intel Xeon).", "rev-vdW-DF2 relaxation in VASP, with the learned potential PET-MAD-S choosing the steps, 5 runs (16 to 40 atoms): 409 to 1,402 s each on 16 vCPUs (AMD EPYC, Intel Xeon).", "single points in VASP, in rev-vdW-DF2, optB88-vdW, BEEF-vdW, 3 runs (57 to 122 atoms): 2,465 to 4,504 s each on 32 vCPUs (AMD EPYC, Intel Xeon).", "single points in VASP, in r²SCAN+rVV10, 4 runs (16 to 122 atoms): 2,711 to 13,026 s each on 32 vCPUs (AMD EPYC).", "single points in VASP, in rev-vdW-DF2, with spin, 2 runs (57 to 122 atoms): 1,112 to 1,159 s each on 32 vCPUs (AMD EPYC, Intel Xeon).", "single points in VASP, in rev-vdW-DF2, optB88-vdW, BEEF-vdW, 3 runs (16 to 40 atoms): 1,875 to 3,992 s each on 16 vCPUs (AMD EPYC).", "search over packings with the learned potential PET-MAD-S and D3 (122 atoms): 841 s on 32 vCPUs (AMD EPYC)."]}